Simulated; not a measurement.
{"subject": "Segregation of Zn to the (10-11)[1-210] symmetric tilt boundary of Ru (hcp)", "series": ["Guests at the (10-11)[1-210] symmetric tilt boundary of Ru (hcp), in which the guest changes", "Zn at the grain boundaries of Ru (hcp), in which the boundary changes", "Zn at the (10-11)[1-210] symmetric tilt boundary of hcp metals, in which the host changes"], "method": "Plane-wave PAW r²SCAN, at a cutoff of 450 eV, with no spin–orbit coupling, zero-point energy or entropy. The periodic cell has 140 sites and one guest for every 0.66 nm² of the boundary, 8.3 Å from its images. Its size is fixed, and its second boundary, whose atoms are held, is 14.4 Å away. The learned potential PET-MAD proposed forms at the boundary from 19 starts. r²SCAN relaxed 4 of those forms, mostly the likeliest to be lowest. The perfect crystal, in a cell of 96 sites, was searched likewise. The starts had the guest both on sites and in holes, and an atom that it replaces goes to the perfect crystal. A guest beside a vacancy wasn't tried, and a large one may lie lower there. Relaxations ran to 0.015 eV/Å, looser than the program's default, on 6 k-points with a Gaussian smearing of 0.25 eV. Each energy is a single point on 29 k-points, at a smearing of 0.15 eV, with a search for lower electronic states, extrapolated to no smearing. In those the program solves a few k-points and interpolates to the rest, which isn't its default, and the search's trials take a coarser mesh. The other cells' meshes are about as dense. The other methods are such single points on r²SCAN's lowest structures, scaled to their own volume of Ru: PBEsol (360 eV, lengths × 0.9954) and RPBE (360 eV, lengths × 1.0116). Neighbours are an element's atoms up to 1.25 times as far as its nearest. A segregation energy is a form's energy less that of the guest's lowest form in the perfect crystal, so a negative one means that the boundary binds it. Whether the guest would dissolve or precipitate isn't tested.", "known_errors": "In our tests on 14 cases in metals, twice the area moved the lowest segregation energy by 0.04 eV on average (6% of the mean size, and at most 0.20 eV), and the change in the work of separation by 0.05 eV on average (5% of the mean size, and at most 0.39 eV). Harder searches on other potentials found a form over 0.05 eV lower, in the bulk or at the boundary, in none of 40 random cases, and on the faces in 1 of 40.", "lab_check": "This sort missed its lab check, of segregation energies in metals. Differences between guests' enthalpies in one metal were off by 0.43 eV, or 139% of their measured size. The median of three of our higher-energy boundaries stood for a polycrystal. Ours is the lowest site's energy at 0 K, while a measurement is made hot, and averages over many sites.", "clean_boundary": {"method": "r²SCAN", "crystal": "hcp", "disorientation_deg": 57.59, "energy_J_m2": 0.591, "excess_volume_A": 0.06, "work_of_separation_J_m2": 5.73, "roomiest_hole_radius_A": 1.89, "roomiest_hole_radius_in_the_bulk_A": 1.89, "repeat_in_coincidence_cells": 1, "found_by": "A search of 1,969 trials on interatomic potentials, ranked by the learned PET-MAD, varied the grains' slide, the boundary's number of atoms and its repeat, at the crystal's composition. r²SCAN relaxed the lowest candidates, and this is the lowest of those that ended soundly, or the simplest that ties with it."}, "in_the_perfect_crystal": [{"form": "in place of Ru", "r²SCAN": {"site_without_the_guest": {"neighbours": "12 Ru at a mean 2.67 Å", "Voronoi_volume_A3": 13.5}, "guest_to_neighbours_A": {"Ru": [2.67, 2.67, 2.67, 2.67, 2.67, 2.67, 2.72, 2.72, 2.72, 2.72, 2.72, 2.72]}, "guest_Voronoi_volume_A3": 13.8, "largest_move_of_the_host_A": 0.03, "guest_Bader_charge_e": 0.32}}], "at_the_boundary": [{"form": "in place of Ru, on the plane (the tightest site)", "such_places_per_nm2": 7.6, "r²SCAN": {"site_without_the_guest": {"neighbours": "11 Ru at a mean 2.61 Å", "Voronoi_volume_A3": 13.0}, "guest_to_neighbours_A": {"Ru": [2.56, 2.56, 2.62, 2.62, 2.62, 2.62, 2.63, 2.66, 2.66, 2.7, 2.7]}, "guest_Voronoi_volume_A3": 13.3, "largest_move_of_the_host_A": 0.07, "guest_Bader_charge_e": 0.27}}, {"form": "in place of Ru, 2.3 Å from the plane", "such_places_per_nm2": 15.21, "r²SCAN": {"site_without_the_guest": {"neighbours": "12 Ru at a mean 2.69 Å", "Voronoi_volume_A3": 13.7}, "guest_to_neighbours_A": {"Ru": [2.54, 2.63, 2.64, 2.64, 2.71, 2.71, 2.72, 2.72, 2.75, 2.75, 2.92, 2.93]}, "guest_Voronoi_volume_A3": 14.2, "largest_move_of_the_host_A": 0.06, "guest_Bader_charge_e": 0.32}}, {"form": "in place of Ru, 1.9 Å from the plane", "such_places_per_nm2": 15.21, "r²SCAN": {"site_without_the_guest": {"neighbours": "12 Ru at a mean 2.68 Å", "Voronoi_volume_A3": 13.6}, "guest_to_neighbours_A": {"Ru": [2.6, 2.63, 2.63, 2.69, 2.69, 2.7, 2.73, 2.73, 2.75, 2.75, 2.77, 2.77]}, "guest_Voronoi_volume_A3": 13.9, "largest_move_of_the_host_A": 0.08, "guest_Bader_charge_e": 0.31}}, {"form": "in place of Ru, on the plane (the roomiest site)", "such_places_per_nm2": 7.6, "r²SCAN": {"site_without_the_guest": {"neighbours": "13 Ru at a mean 2.75 Å", "Voronoi_volume_A3": 14.1}, "guest_to_neighbours_A": {"Ru": [2.62, 2.62, 2.63, 2.73, 2.73, 2.76, 2.76, 2.76, 2.76, 2.91, 2.91, 2.91, 2.91]}, "guest_Voronoi_volume_A3": 14.5, "largest_move_of_the_host_A": 0.04, "guest_Bader_charge_e": 0.34}}], "cohesion": {"method": "The cell is parted at the weakest cut that was found for the clean boundary (others may be as weak) by 13 Å of vacuum, with a dipole correction, and relaxed. The change in the work of separation is the guest's energy on the faces less that in its lowest form at the boundary (Rice and Wang's measure), so a positive one strengthens it and a negative one embrittles it. This is ideal brittle parting, with no plasticity, and it matters only as far as the guest gathers there. r²SCAN relaxed 3 of the potential's forms on the faces.", "lab_check": "This sort passed its lab check, of the sign of a guest's effect on cohesion in metals. Most of those measurements are loose, and the size of the change is unchecked.", "with_the_guest_in_its_lowest_form_on_or_just_under_either_face": {"form": "in place of Ru, 0.2 Å beyond the outermost plane of a face", "r²SCAN": {"site_without_the_guest": {"neighbours": "8 Ru at a mean 2.63 Å"}, "guest_to_neighbours_A": {"Ru": [2.66, 2.68, 2.68, 2.72, 2.72, 2.75, 2.75, 2.77]}, "largest_move_of_the_host_A": 0.06, "guest_Bader_charge_e": 0.21, "change_in_work_function_eV": -0.04}, "change_in_work_of_separation_eV_per_guest": {"r²SCAN": -0.93, "PBEsol": -1.0, "RPBE": -0.96}, "at_this_coverage": {"r²SCAN": {"J_m2": -0.23, "percent_of_the_clean_work": -4.0}}}, "with_the_guest_left_where_that_cut_finds_it": "the same form"}, "structure": {"about": "The lowest form at the boundary, relaxed in r²SCAN, in Å, from the guest outwards. The boundary is normal to z.", "cell": [[6.76, -4.863, 0.0], [6.76, 4.863, 0.0], [0.0, 0.0, 28.861]], "atoms": "Zn 0.00 0.00 0.00; Ru 0.00 1.17 2.27; Ru 0.00 1.17 -2.27; Ru -1.37 -1.15 1.91; Ru -1.37 -1.15 -1.91; Ru 1.38 -1.15 -1.91; Ru 1.38 -1.15 1.91; Ru 0.00 -2.63 0.00; Ru -1.31 2.31 0.00; Ru 1.32 2.31 0.00; Ru -2.70 0.06 0.00; Ru 2.70 0.06 0.00; Ru -2.70 1.14 -2.28; Ru -2.70 1.14 2.28; Ru -2.69 -2.56 0.00; Ru 2.70 1.14 -2.28; Ru 2.70 1.14 2.28; Ru 2.70 -2.56 0.00; Ru 0.00 3.71 1.87; Ru 0.00 3.71 -1.87; Ru -1.35 0.02 4.29; Ru -1.35 0.02 -4.29; Ru 1.35 0.02 4.29; Ru 1.35 0.02 -4.29; Ru 0.00 -2.23 3.97; Ru 0.00 -2.23 -3.97; Ru -1.35 -3.72 2.27; Ru -1.35 -3.72 -2.27; Ru 1.35 -3.72 2.27; Ru 1.36 -3.72 -2.27; Ru -4.05 -1.13 -1.89; Ru -4.05 -1.13 1.89; Ru 4.05 -1.13 1.89; Ru 4.05 -1.13 -1.89; Ru -1.35 2.64 3.98; Ru -1.35 2.64 -3.98; Ru 1.36 2.64 -3.98; Ru 1.36 2.64 3.98; Ru -2.69 -2.22 3.96; Ru -2.69 -2.22 -3.96; Ru 2.69 -2.22 3.96; Ru 2.69 -2.22 -3.96; Ru -5.38 0.05 0.00; Ru 5.38 0.05 0.00; Ru -4.05 0.02 4.30; Ru -4.05 0.02 -4.30; Ru 4.06 0.02 4.30; Ru 4.06 0.02 -4.30; Ru 0.00 1.50 6.01; Ru 0.00 1.50 -6.01; Ru 0.00 -1.11 -6.36; Ru 0.00 -1.11 6.36; Ru 0.00 -4.84 4.30; Ru 0.00 -4.84 -4.30; Ru -2.70 1.51 6.02; Ru -2.70 1.51 -6.02; Ru 2.71 1.51 6.02; Ru 2.71 1.51 -6.02; Ru -2.70 -1.11 -6.36; Ru -2.70 -1.11 6.36; Ru 2.71 -1.12 6.36; Ru 2.71 -1.11 -6.36; Ru -1.35 -3.36 -6.02; Ru -1.35 -3.36 6.02; Ru 1.35 -3.36 -6.02; Ru 1.35 -3.36 6.02; Ru -1.35 3.75 6.36; Ru -1.35 3.75 -6.36; Ru 1.36 3.75 6.36; Ru 1.36 3.75 -6.36; Ru -1.35 0.38 8.07; Ru -1.35 0.38 -8.07; Ru 1.36 0.38 8.07; Ru 1.36 0.38 -8.07; Ru -1.35 -2.24 8.41; Ru -1.35 -2.24 -8.41; Ru 0.00 2.62 -8.41; Ru 1.36 -2.24 -8.41; Ru 1.36 -2.24 8.41; Ru 0.00 2.62 8.41; Ru -4.05 0.38 8.06; Ru -4.05 0.38 -8.06; Ru 4.06 0.38 8.06; Ru 4.06 0.38 -8.06; Ru -2.70 2.62 -8.41; Ru -2.70 2.62 8.41; Ru 2.71 2.62 -8.41; Ru 2.71 2.62 8.41; Ru 0.00 -4.48 8.06; Ru 0.00 -4.48 -8.06; Ru 0.00 -0.75 -10.13; Ru 0.00 -0.75 10.13; Ru -2.70 -0.75 -10.13; Ru -2.70 -0.75 10.13; Ru 2.71 -0.75 -10.13; Ru 2.71 -0.75 10.13; Ru -1.35 1.49 10.46; Ru -1.35 1.49 -10.46; Ru 1.36 1.49 10.46; Ru 1.36 1.49 -10.46; Ru 0.00 -3.37 10.45; Ru 0.00 -3.37 -10.45; Ru -4.05 1.49 10.45; Ru -4.05 1.49 -10.45; Ru 4.06 1.49 10.45; Ru 4.06 1.49 -10.45; Ru -5.40 -0.75 -10.13; Ru -5.40 -0.75 10.13; Ru 5.41 -0.75 -10.13; Ru 5.41 -0.75 10.13; Ru -1.35 -1.88 -12.15; Ru -1.35 -1.88 12.15; Ru 1.36 -1.88 -12.15; Ru 1.36 -1.88 12.15; Ru 0.00 2.98 12.15; Ru 0.00 2.99 -12.15; Ru 0.01 0.41 -12.55; Ru 0.01 0.41 12.55; Ru -2.70 0.41 -12.55; Ru -2.70 0.41 12.55; Ru 2.71 0.41 -12.55; Ru 2.71 0.41 12.55; Ru -4.05 -1.88 -12.15; Ru -4.05 -1.88 12.15; Ru 4.06 -1.88 -12.15; Ru 4.06 -1.88 12.15; Ru -5.40 0.41 -12.55; Ru -5.40 0.41 12.55; Ru 5.41 0.41 -12.55; Ru 5.41 0.41 12.55; Ru -1.35 -0.79 14.43; Ru 1.36 -0.79 14.43; Ru -1.35 1.83 14.43; Ru 1.36 1.83 14.43; Ru 0.01 -3.03 14.43; Ru 0.01 4.07 14.43; Ru -4.05 -0.79 14.43; Ru 4.06 -0.79 14.43; Ru -4.05 1.83 14.43; Ru 4.06 1.83 14.43"}, "run_times": ["relaxations with the learned potential PET-MAD, which propose the guest's sites, 3 runs (96 to 140 atoms): 134 to 251 s each on 16 vCPUs (AMD EPYC, Intel Xeon).", "r²SCAN relaxation, 9 runs (96 to 140 atoms): 79 to 623 s each on 8 vCPUs (AMD EPYC).", "r²SCAN single point, with a search for lower electronic states, in the DFT code, 2 runs (96 atoms): 659 to 870 s each on 8 vCPUs (AMD EPYC).", "PBEsol stresses of the perfect crystal, for its lattice, in the DFT code (2 atoms): 13 s on 16 vCPUs (AMD EPYC).", "PBEsol single point, with a search for lower electronic states, in the DFT code, 2 runs (96 atoms): 295 to 427 s each on 8 vCPUs (AMD EPYC).", "RPBE stresses of the perfect crystal, for its lattice, in the DFT code (2 atoms): 13 s on 16 vCPUs (AMD EPYC).", "RPBE single point, with a search for lower electronic states, in the DFT code, 2 runs (96 atoms): 255 to 439 s each on 8 vCPUs (AMD EPYC).", "r²SCAN single point, with a search for lower electronic states, in the DFT code (140 atoms): 46 s on one H100.", "r²SCAN single point, with a search for lower electronic states, in the DFT code, 7 runs (140 to 141 atoms): 45 to 89 s each on one H200.", "PBEsol single point, with a search for lower electronic states, in the DFT code, 4 runs (140 atoms): 20 to 44 s each on one H200.", "RPBE single point, with a search for lower electronic states, in the DFT code, 3 runs (140 atoms): 27 to 36 s each on one H200.", "r²SCAN relaxation, 2 runs (140 atoms): 17 to 19 s each on one H100.", "r²SCAN relaxation, 3 runs (140 to 141 atoms): 14 to 17 s each on one H200.", "RPBE single point, with a search for lower electronic states, in the DFT code (140 atoms): 36 s on one H100."]}